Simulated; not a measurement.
{"property": "segregation of a dopant, solute or vacancy to a planar fault", "host": "Al3Sc", "host_structure": "L1₂", "fault": "coherent twin boundary on (1 1 1)", "guest": "Pd on a site of Sc", "series": ["Guests on sites of Sc at the coherent twin boundary on (1 1 1) in L1₂ Al3Sc"], "definition": "A segregation energy is that of the cell with the guest at a site, less that with it at the reference, 7.1 Å from the fault's middle. A negative one means that the fault binds the guest. The crystal is mirrored across the boundary.", "method": "r²SCAN in VASP 6.6.1, with plane waves and PAW, in a fixed periodic cell of 168 sites, in which the faults lie 16 Å apart and the guest 10.0 Å from its images. The learned potential PET-MAD, which knows no charge, relaxed 12 starts, with the guest or its neighbours pushed off each site. r²SCAN relaxed every atom, from each ideal site and from a form off it, with no shake to break a start's symmetry. It took the PAW files Sc_sv, Al and Pd, and our own optimiser moved the atoms. Any Bader charges are critic2's, on VASP's grid, and any moments are within the PAW spheres. The plane waves had a cutoff of 350 eV, with Gaussian smearing of 0.2 eV, and energies are taken to zero width. It was relaxed on 3×3×1 k-points, and its energy is on 7×7×2. Each final structure was run with and without spin, on the coarser mesh, and the lower state kept. PBEsol and RPBE repeated the main sites as single points on r²SCAN's structures, at 350 and 350 eV. The structures were scaled by 0.997 for PBEsol and 1.012 for RPBE, which brings the pure host to that functional's own volume. There is no spin–orbit coupling, and no vibration or temperature. Neighbours are listed out to 3.52 Å, or to 1.22 times the nearest one's distance if that is more. The clean fault's and the perfect crystal's values are from smaller cells, with their own meshes and cutoffs.", "known_errors": "These segregation energies haven't been checked against measurements. Wider or longer cells, or denser k-meshes, moved the energies of ten substitutional solutes in nonmagnetic elemental metals by 0.005 eV (5%) on average, and at most by 0.02. Larger cells weren't tried in compounds. A search with three times the starts and no symmetry changed one of 13 cases drawn at random, none of them an interstitial, by over 0.01 eV. That was Ni in TiN, by 0.06, which can leave its site in several directions. A metal's expansion is an estimate, corrected by the finer mesh's stress and a guessed stiffness, and can differ by 0.05 Å from its relaxed structure's. Any checks and tests that are quoted were made in another program, our DFT code, on like cells. On six nonmagnetic solutes in metals, the two programs' segregation energies differed on average by 0.005 eV (6%) in r²SCAN, and 0.006 (9%) in PBEsol and RPBE.", "doubts": ["Some of these results are doubtful; see the notes after them."], "segregation_energy_on_the_site_nearest_the_fault's_middle_eV": {"r2SCAN": -0.087, "PBEsol": -0.062, "RPBE": -0.054}, "agreement": "The methods agree on the sign. They span 0.033, or 49% of their mean size.", "lowest_site_near_the_fault": {"height_ang": -2.33, "segregation_energy_eV": {"r2SCAN": -0.21, "PBEsol": -0.235, "RPBE": -0.202}}, "sites": [{"height_ang": 0.0, "segregation_energy_eV": {"r2SCAN": -0.087, "PBEsol": -0.062, "RPBE": -0.054}, "r2SCAN": {"without_the_guest": {"neighbours_ang": "6 Al at 2.877, 6 Al at 2.891"}, "neighbours_ang": "2 Al at 2.434, 4 Al at 2.693, 2 Al at 2.872, 2 Al at 3.262, 2 Al at 3.456", "move_off_the_site_ang": 0.71, "bader_charge_e": -2.3, "segregation_on_the_coarser_mesh_eV": -0.044}}, {"height_ang": -2.33, "segregation_energy_eV": {"r2SCAN": -0.21, "PBEsol": -0.235, "RPBE": -0.202}, "r2SCAN": {"without_the_guest": {"neighbours_ang": "6 Al at 2.889, 3 Al at 2.898, 3 Al at 2.913"}, "neighbours_ang": "2 Al at 2.517, 2 Al at 2.568, 1 Al at 2.791, 2 Al at 2.863, 1 Al at 2.937, 2 Al at 3.219, 2 Al at 3.317", "move_off_the_site_ang": 0.61, "bader_charge_e": -2.2, "segregation_on_the_coarser_mesh_eV": -0.202}}, {"height_ang": -4.69, "segregation_energy_eV": {"r2SCAN": 0.054}, "r2SCAN": {"without_the_guest": {"neighbours_ang": "3 Al at 2.878, 6 Al at 2.889, 3 Al at 2.896"}, "neighbours_ang": "2 Al at 2.493, 2 Al at 2.566, 1 Al at 2.771, 2 Al at 2.877, 1 Al at 2.952, 2 Al at 3.256, 2 Al at 3.349, 1 Sc at 3.503", "move_off_the_site_ang": 0.62, "bader_charge_e": -2.2, "segregation_on_the_coarser_mesh_eV": 0.077}}, {"height_ang": -7.06, "role": "the reference", "stands_at_eV": 0.0, "r2SCAN": {"without_the_guest": {"neighbours_ang": "9 Al at 2.888, 3 Al at 2.892"}, "neighbours_ang": "2 Al at 2.530, 2 Al at 2.536, 1 Al at 2.855, 2 Al at 2.870, 1 Al at 2.877, 2 Al at 3.284, 2 Al at 3.289, 1 Sc at 3.507", "move_off_the_site_ang": 0.6, "bader_charge_e": -2.2}}], "clean_fault_r2SCAN": {"energy_mJ_per_m2": 70.6, "expansion_along_the_normal_ang": -0.05, "volume_for_each_site_ang3": 17.01}, "perfect_crystal_r2SCAN": {"space_group": "Pm-3m (221)", "unstrained_cell_to_which_the_indices_refer": {"a_ang": 4.086, "b_ang": 4.086, "c_ang": 4.086, "alpha": 90.0, "beta": 90.0, "gamma": 90.0}, "bulk_modulus_at_fixed_shape_and_sites_GPa": 94}, "structures_r2SCAN": {"about": "The atoms are those nearest the guest, in Å from it, with z along the fault's normal.", "cell_ang": [[8.668, -5.004, 0.0], [0.0, 10.009, 0.0], [0.0, 0.0, 32.944]], "at_a_height_of_0.0_ang": ["Pd 0.000 0.000 0.000", "Al -2.395 -0.435 0.000", "Al -0.821 2.292 0.000", "Al -0.793 -1.185 -2.284", "Al 0.629 1.279 -2.284", "Al 0.629 1.279 2.284", "Al -0.793 -1.185 2.284", "Al 1.971 2.089 0.000", "Al -0.824 -2.752 0.000", "Al 2.038 -1.177 -2.259", "Al 2.038 -1.177 2.259", "Al 3.432 -0.412 0.000", "Al 2.073 -2.766 0.000", "Sc -2.305 1.331 -2.330", "Sc -2.305 1.331 2.330", "Al -3.832 2.213 0.000", "Sc 3.545 1.329 -2.340", "Sc 3.545 1.329 2.340", "Sc 0.621 -3.735 -2.340", "Sc 0.621 -3.735 2.340", "Al -0.841 3.809 -2.338", "Al -0.841 3.809 2.338", "Al -3.719 -1.176 -2.338", "Al -3.719 -1.176 2.338", "Al -3.627 -2.803 0.000", "Al 0.614 4.542 0.000", "Al -0.823 0.475 -4.660", "Al -0.823 0.475 4.660", "Al -2.251 -3.670 -2.325", "Al -2.251 -3.670 2.325"], "at_the_reference": ["Pd 0.000 0.000 0.000", "Al 1.473 -2.027 0.353", "Al -1.473 -2.027 0.353", "Al -1.468 -0.332 -2.041", "Al 1.468 -0.332 -2.041", "Al 0.000 -1.103 2.633", "Al 2.803 0.509 0.348", "Al -2.803 0.509 0.348", "Al 0.000 2.124 -1.940", "Al 1.406 1.338 2.649", "Al -1.406 1.338 2.649", "Al 1.401 2.954 0.356", "Al -1.401 2.954 0.356", "Sc 0.000 -2.870 -2.016", "Sc -2.924 -1.175 2.719", "Sc 2.924 -1.175 2.719", "Sc 2.919 2.189 -2.022", "Sc -2.919 2.189 -2.022", "Al 0.000 -4.507 0.350", "Al -2.881 -2.839 -2.017", "Al 2.881 -2.839 -2.017", "Al 0.000 -1.177 -4.367", "Sc 0.000 3.885 2.724", "Al -1.451 -3.647 2.695", "Al 1.451 -3.647 2.695", "Al 4.319 -0.328 -2.010", "Al -4.319 -0.328 -2.010", "Al 1.445 1.332 -4.357", "Al -1.445 1.332 -4.357", "Al -1.445 -0.320 5.030"]}, "notes_on_the_results": {"doubts": ["The two farthest sites differ by 0.054 eV, or 26% of the largest energy near the fault, so the reference is that uncertain.", "The guest lies 0.6 Å off its site at the reference, and not every direction was tried at each site. "]}, "run_times": ["r²SCAN relaxation of the perfect crystal, in VASP (4 atoms): 449 s on 16 vCPUs (AMD EPYC).", "a search of a boundary's structures on the learned potential PET-MAD (56 atoms): 53 s on 16 vCPUs (AMD EPYC).", "r²SCAN relaxation of a fault, with single points of it and of the perfect crystal, in VASP (56 atoms): 11,438 s on 32 vCPUs (AMD EPYC).", "a search of a guest's sites and forms on the learned potential PET-MAD (168 atoms): 89 s on 16 vCPUs (Intel Xeon).", "r²SCAN runs of the wide cell without a guest, in VASP, 2 runs (168 atoms): 2,048 to 6,261 s each on 32 vCPUs (AMD EPYC).", "r²SCAN relaxation and single point of a guest at one site, in VASP, 8 runs (168 atoms): 5,002 to 17,269 s each on 32 vCPUs (AMD EPYC, Intel Xeon).", "PBEsol search for the perfect crystal's volume, in VASP (4 atoms): 79 s on 16 vCPUs (AMD EPYC).", "PBEsol single points on r²SCAN's structures, in VASP, 3 runs (168 atoms): 3,883 to 7,164 s each on 32 vCPUs (AMD EPYC, Intel Xeon).", "RPBE search for the perfect crystal's volume, in VASP (4 atoms): 104 s on 16 vCPUs (AMD EPYC).", "RPBE single points on r²SCAN's structures, in VASP, 3 runs (168 atoms): 5,414 to 8,250 s each on 32 vCPUs (AMD EPYC, Intel Xeon)."]}